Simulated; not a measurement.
{"formula": "Ga4B6O15", "space_group": "R3", "property": "lattice thermal conductivity", "of": {"temperature_K": 300}, "method": {"name": "the phonons' Boltzmann equation with three-phonon, four-phonon and isotope scattering, and wave-like tunnelling between branches, on forces from r²SCAN", "program": "The DFT code, phono3py 4.13 and FourPhonon 1.3, with our own scripts for the force constants", "known_error": "In our test of r²SCAN near 300 K on 44 crystals that are bonded in three dimensions, it lay typically 13% above single crystals' measured values and 50% above polycrystals', and one in ten was off by a factor of 2."}, "notes": ["The crystal is taken as perfectly ordered, and any mixing of its elements on one kind of site, as in a solid solution, would usually lower the conductivity, and greatly if their masses differ widely.", "The conductivity is a mean over directions, for the perfect lattice as it is at 0 K, whether or not that survives to this temperature.", "The force constants were fitted to the forces in 92 randomly displaced supercells, with Born charges found by perturbation theory with r²SCAN.", "The strongest bonds set the cubic forces' share, which says little of a loosely held atom.", "The carriers' medians are weighted by the heat that each mode carries, and that of the free path needn't be the product of the other two. These medians follow whichever modes still carry the heat, so more scattering can raise them.", "The carriers' speed along a direction is only its part that way, and the figures that name no direction are of the mean.", "Branches are counted from the lowest at each wavevector.", "The phonons' mesh has 189 wavevectors, and a listed mode's share of the heat is that of all its equivalent wavevectors together. The modes nearest Γ also stand for the longer waves that the mesh misses, so their shares, and those of the lowest frequencies, depend on the mesh.", "Tunnelling between branches is in the conductivity, and is left out of the shares of the heat and of the medians.", "An element's sites are numbered in the order in which the structure lists them.", "Wavevectors q are in the reciprocal axes of the conventional cell. After ≡ comes the shortest equivalent one.", "The remaining notes are on the crystal's structure and ground state.", "The gap in r²SCAN is typically 20 to 30% too narrow, by our tests."], "structure": {"cell": {"a": 11.854, "c": 6.572}, "sites": [["Ga", "3a", 0, 0, 0], ["Ga", "9b", 0.0283, 0.7707, 0.0593], ["B", "9b", 0.1832, 0.0448, 0.3174], ["B", "9b", 0.1953, 0.725, 0.3241], ["O", "9b", 0.0538, 0.1528, 0.1888], ["O", "9b", 0.0717, 0.6842, 0.2629], ["O", "9b", 0.1542, 0.1201, 0.8558], ["O", "9b", 0.1614, 0.0337, 0.5264], ["O", "9b", 0.1779, 0.7968, 0.9006]], "relaxed_in": "r²SCAN", "starting_structure": "a guess, made by putting other elements into another crystal's structure, and relaxing or resizing it with learned potentials"}, "values": {"conductivity_W_per_m_K": 7.3, "conductivity_by_axis_W_per_m_K": {"a": 5.1, "b": 5.1, "c": 12}, "isotopically_pure_conductivity_W_per_m_K": 7.4, "conductivity_in_100_nm_grains_W_per_m_K": 4.3, "conductivity_by_axis_within_one_100_nm_grain_W_per_m_K": {"a": 3.0, "b": 3.0, "c": 7.0}, "frequency_below_which_heat_is_carried_in_100_nm_grains_cm-1": {"50%": 79, "90%": 176}, "percent_of_heat_by_the_lowest_three_branches_in_100_nm_grains": 86, "lattice_thermal_diffusivity_mm2_per_s": 3.2, "isochoric_heat_capacity_MJ_per_m3_K": 2.28, "heat_carriers": {"median_free_path_nm": 62, "median_speed_km_per_s": 3.8, "median_lifetime_ps": 14, "percent_of_heat_capacity_that_carries_half_the_heat": 0.57}, "heat_carriers_along_the_best_direction": {"median_speed_km_per_s": 3.4, "median_lifetime_ps": 14, "percent_of_heat_capacity_that_carries_half_the_heat": 0.48}, "heat_carriers_along_the_worst_direction": {"median_speed_km_per_s": 2.7, "median_lifetime_ps": 15, "percent_of_heat_capacity_that_carries_half_the_heat": 0.31}, "frequency_below_which_heat_is_carried_cm-1": {"50%": 66, "90%": 126}, "percent_of_heat_by_frequency_cm-1": {"0 to 40": 12, "40 to 60": 25, "60 to 80": 28, "80 to 100": 20, "100 to 120": 5, "120 to 140": 3, "140 to 160": 1, "160 to 180": 1, "180 to 200": 1, "over 200": 5}, "percent_of_heat_by_branch": {"1": 33, "2": 32, "3": 27, "4": 1, "5": 0, "6": 0, "7 to 75": 7}, "modes_that_carry_the_most_heat": [{"branch": 2, "at": "q = (1/3, 0, 0)", "equivalent_wavevectors": 6, "frequency_cm-1": 47, "speed_km_per_s": 4.8, "lifetime_ps": 24, "percent_of_heat": 7.9}, {"branch": 3, "at": "q = (1/3, 0, 0)", "equivalent_wavevectors": 6, "frequency_cm-1": 63, "speed_km_per_s": 5.8, "lifetime_ps": 15, "percent_of_heat": 7.0}, {"branch": 1, "at": "q = (1/3, 0, 0)", "equivalent_wavevectors": 6, "frequency_cm-1": 36, "speed_km_per_s": 3.5, "lifetime_ps": 36, "percent_of_heat": 6.3}, {"branch": 3, "at": "q = (0, 0, 1/7)", "equivalent_wavevectors": 2, "frequency_cm-1": 69, "speed_km_per_s": 9.0, "lifetime_ps": 24, "percent_of_heat": 5.8}, {"branch": 2, "at": "q = (0, 1/3, 1/7)", "equivalent_wavevectors": 6, "frequency_cm-1": 52, "speed_km_per_s": 4.2, "lifetime_ps": 28, "percent_of_heat": 5.5}, {"branch": 3, "at": "q = (1/3, 0, 1/7)", "equivalent_wavevectors": 6, "frequency_cm-1": 89, "speed_km_per_s": 7.0, "lifetime_ps": 9.5, "percent_of_heat": 5.2}, {"branch": 1, "at": "q = (0, 1/3, 1/7)", "equivalent_wavevectors": 6, "frequency_cm-1": 42, "speed_km_per_s": 3.3, "lifetime_ps": 34, "percent_of_heat": 4.2}, {"branch": 3, "at": "q = (0, 1/3, 1/7)", "equivalent_wavevectors": 6, "frequency_cm-1": 94, "speed_km_per_s": 6.3, "lifetime_ps": 8.8, "percent_of_heat": 3.9}], "heat_capacity_weighted_anharmonic_linewidth_percent_of_frequency": 1.4, "cubic_forces_at_classical_thermal_displacements_percent_of_harmonic": 12, "four_phonon_percent_of_heat_carrying_phonons_scattering": 4, "tunnelling_percent_of_conductivity": 5}, "ground_state": {"method": "r²SCAN", "program": "dft", "energy_above_hull_meV_per_atom": 29, "magnetic_order": "none"}, "notes_on_the_results": {"notes": ["The conductivity would be 4% higher without four-phonon scattering, and unchanged in the relaxation-time approximation.", "Our own correction for the longest sound waves, which phono3py's mesh samples poorly, gives 21% of the conductivity.", "The grains' walls are taken to scatter every phonon. The conductivity in grains includes 0.34 W/(m K) of tunnelling, which was calculated again with the walls' scattering added to the modes' widths. The values by axis within one grain include tunnelling.", "Tunnelling isn't calculated again for the mean values without four-phonon scattering and with one isotope of each element, but is held at 0.34 W/(m K).", "By the fitted force constants, the lowest optical mode at Γ is 144 cm⁻¹, moving the atoms mostly perpendicular to c, with 62% of its kinetic energy on Ga (55% on Ga2) and 31% on O (20% on O4); and the lowest mode of the waves that double the cell, at q = (0, 1/2, 1) ≡ (1/2, 1/2, 0), is 58 cm⁻¹, moving the atoms mostly perpendicular to c, with 52% of its kinetic energy on Ga (38% on Ga2 and 14% on Ga1) and 39% on O. A mode can be low because its atoms are heavy, so these shares needn't show which atom is held most loosely.", "A separate calculation of its harmonic spectrum, by frozen waves, found no imaginary mode at its own wavevectors."]}, "run_times": {"this_property": ["Drawing of randomly displaced supercells: 3 s on 4 vCPUs (Intel Xeon).", "r²SCAN single point, 68 runs: from 8 s (75 atoms, 2×2×2 k-mesh) to 27 s (125 atoms, 9 k-points) on 16 vCPUs (AMD EPYC), summing to 13 min.", "r²SCAN single point, 28 runs: from 15 s (125 atoms, 1 k-point) to 23 s (100 atoms, 2 k-points) on 4 vCPUs (AMD EPYC), summing to 8.7 min.", "r²SCAN DFPT permittivity and Born charges with their ground state (25 atoms, 32 k-points, further k-points of its own for the field's response): 13 s on 16 vCPUs (AMD EPYC).", "phono3py and FourPhonon, phonon Boltzmann transport with three-phonon scattering and randomly sampled four-phonon processes, after a fit of force constants to given forces (25 atoms, 189 three-phonon q-points): 9.2 min on 16 vCPUs (AMD EPYC).", "Together these used 6.5 vCPU-hours."]}}